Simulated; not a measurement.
{"property": "local vibrational modes of a defect", "host": "bixbyite In₂O₃", "formula": "In2O3", "defect": "C on a site of O paired with Sn on a site of In", "symbol": "C_O–Sn_In", "charge": "0", "space_group_of_the_host": "Ia-3", "series": ["Local modes of C on a site of O paired with another defect, in bixbyite In₂O₃", "Local modes of C_O–Sn_In in bixbyite In₂O₃, by charge", "Local modes of C_O–Sn_In(0) across hosts"], "method": "Every value is calculated by DFT, and not measured, in the plane-wave PAW program VASP 6.6.1, and is in the meta-GGA r²SCAN unless it's under another method's name. The cell has 80 sites, on the lattice of r²SCAN in our DFT code, with one mean-value k-point, a cutoff of 500 eV and the PAW files C_GW_new, In_d, O_GW_new and Sn_d. Each run began with a rough one in PBEsol. The form and spin that it starts from were the lowest at this charge in HSE06, in a search of many sites, shapes and spins in our DFT code, on an earlier build, in which this charge is stable for some Fermi levels. That leaves out states whose carrier spreads into the host's bands. Such a search misses a lower form in about 4% of cases. r²SCAN relaxed that start, and moved the light atom (C#1) by ±0.02 Å along three axes. The other force constants began as the perfect supercell's in r²SCAN, with guessed springs for new bonds. Those that a local mode needs were then calculated, by further moves along it, until at least 95% of it lay along calculated moves. That analysis is by our own code. To compare methods, the screened hybrid HSE06 and the GGAs PBEsol and RPBE were each set to relax the defect in that cell, and to move it there along the highest of those modes, up to three (only the highest of a degenerate set), allowing for a small change in their shape. All keep that one lattice. Each method's own would change its values. There is no dispersion term, spin–orbit coupling, temperature or zero-point expansion of the lattice.", "lab_check": "For modes of heavier atoms, r²SCAN passed a check against 45 measured lines in semiconductors, with none in an oxide. It found no mode for one. Its harmonic values of the rest were 2.0% off on average and 9% at worst, and its changes between defects in one host were 8% off, with the right sign in 269 of the 270 that were over 3%. HSE06 was about 2% off, and PBEsol and RPBE 3 to 4% too low. Over both H and heavier atoms, 45 isotope shifts were 4.6% off. Most of the measured lines were read in abstracts, reviews and tables, and no mode in a gap of the host's bands was among them.", "known_error": "In 95 defects in oxides, nitrides and other crystals with wide gaps, a cell of about twice this size changed local modes by 0.5% on average and 2.6% at most, but for one that relaxed otherwise. A 2×2×2 k-mesh changed those of about 120 defects by 0.2% on average and 3% at most. Harder PAW files at 950 eV changed 115 defects' modes by 0.5% on average and 7% at most. Moving every atom changed three defects' by at most 0.2%. A mode near a band's edge can count as local in one cell and not in another, and one can be missed if it's weakly localised, above all in a gap, or if it lies mostly on a displaced neighbour. Under 1,000 cm⁻¹ HSE06's values, which come from its forces, are now and then rough. ", "definitions": "A local mode here lies outside the perfect crystal's phonon bands (over 1% above their top, or in a gap and 2.5% clear of them), and has at least 30% of its kinetic energy on the light atoms and their neighbours. The defect's other atoms may have modes of their own, which are given apart, and only where they were calculated and lie over 2% above the bands. The point group is that of the atoms within about 3 Å of the defect, to 0.05 Å. Modes that it makes degenerate are given as one, at their mean, since the cell's shape and its k-points can split them, and can lower the point group too. Wavenumbers are harmonic unless they're called anharmonic, and are for each element's commonest isotope. Whether a mode shows in infrared absorption or Raman scattering isn't calculated. A light atom's force constants and own wavenumbers are with every other atom held, along its three principal axes, and aren't lines of a spectrum. Its quartiles are those of the wavenumbers among which its kinetic energy along that axis is shared once all atoms move. Inside the host's bands these are rough, since they rest mostly on the perfect crystal's force constants, and are no sharp lines. A small v is a vacancy.", "notes": ["The perfect host's force constants were calculated with the PAW file In_d_GW in place of In_d."], "structure_in_r²SCAN": {"shape": "One C lies on a 4-fold site of O, with 1 Sn at 2.12 Å and 3 In at 2.14 to 2.38 Å. One Sn lies on a 6-fold site of In, with 5 O at 2.09 to 2.16 Å and 1 C at 2.12 Å. Those two atoms are 2.12 Å apart.", "point_group": "C1", "atoms_Å": {"C#1": "0.000 0.000 0.000", "Sn#2": "1.256 -0.893 1.451", "In#3": "-1.644 -0.891 -1.046", "In#4": "1.232 1.653 -0.717", "In#5": "-1.308 1.335 1.474"}, "largest_force_left_eV/Å": 0.006}, "electrons_in_r²SCAN": {"net_spin_μB": 1, "moments_in_the_atoms'_spheres_μB": {"C#1": 0.4, "In#5": 0.06}, "least_gap_within_one_spin_at_the_k_point_eV": 1.29, "energies_of_other_net_spins_above_it_unrelaxed_eV": {"3 μB": 1.67}}, "top_of_the_host's_phonon_bands_in_r²SCAN": "628 cm⁻¹, from the force constants of a perfect cell of 160 sites. Those lack the long-range field of the longest longitudinal optical waves, which may lie higher, or in a gap. Without that field a gap among the optical bands can also close, and a mode in it then isn't listed.", "local_modes": [{"r²SCAN_wavenumber_cm⁻¹": 741, "degeneracy": 1, "lies": "18% above the host's phonon bands", "shares_of_its_kinetic_energy": {"C#1": 0.9}, "moves_for_a_longest_of_1": {"C#1": "0.85 0.16 0.50"}, "changes_of_bonds_with_those_moves": {"C#1–Sn#2": -0.82, "C#1–In#3": 1.01, "C#1–In#4": -0.45}, "direction_of_C#1's_move": "17° from a ⟨110⟩ direction", "isotopes_in_r²SCAN": [{"change": "¹³C in place of ¹²C at C#1", "wavenumber_cm⁻¹": 715, "shift_cm⁻¹": -26.1}], "by_method_cm⁻¹": {"r²SCAN": 741, "HSE06": 746, "PBEsol": 713, "RPBE": 736}, "methods'_range_as_%_of_their_mean": 4.5}], "light_atoms_in_r²SCAN": [{"atom": "C#1", "neighbours_Å": {"Sn#2": 2.117, "In#3": 2.143, "In#4": 2.183, "In#5": 2.381}, "principal_axes": [{"axis": "-0.85 -0.16 -0.50", "force_constant_eV/Å²": 22.4, "own_wavenumber_cm⁻¹": 713, "quartiles_cm⁻¹": [740, 740, 740]}, {"axis": "-0.14 -0.85 0.50", "force_constant_eV/Å²": 14.5, "own_wavenumber_cm⁻¹": 573, "quartiles_cm⁻¹": [570, 610, 610]}, {"axis": "-0.51 0.50 0.71", "force_constant_eV/Å²": 8.16, "own_wavenumber_cm⁻¹": 430, "quartiles_cm⁻¹": [330, 420, 480]}]}], "bonds_by_method_Å": {"C#1–Sn#2": {"r²SCAN": 2.117, "HSE06": 2.113, "PBEsol": 2.119, "RPBE": 2.115}}, "host_crystal": {"primitive_cell_Å": ["5.0785 5.0785 5.0785", "5.0785 -5.0785 -5.0785", "-5.0785 5.0785 -5.0785"], "supercell_matrices": {"80 sites": [[1, 0, 1], [0, 1, 1], [-1, -1, 0]]}}, "run_times": ["r²SCAN relaxation, force constants and local modes, in VASP, in the small cell (80 atoms): 2,930 s on 16 vCPUs (AMD EPYC).", "HSE06 relaxation and displacements, in VASP, in the small cell (80 atoms): 3,859 s on 32 vCPUs (AMD EPYC).", "PBEsol relaxation and displacements, in VASP, in the small cell (80 atoms): 765 s on 16 vCPUs (Intel Xeon).", "RPBE relaxation and displacements, in VASP, in the small cell (80 atoms): 736 s on 16 vCPUs (Intel Xeon).", "r²SCAN single point at another spin, in VASP, in the small cell (80 atoms): 196 s on 16 vCPUs (Intel Xeon)."]}